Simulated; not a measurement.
{"material": "Fm-3m HfO₂(111) on R3m InSe(0001)", "family": "junctions of semiconductors and insulators", "design": {"substrate": "InSe R3m", "film": "HfO2 Fm-3m", "fit": 1}, "method": "One abrupt interface between two stoichiometric slabs in vacuum, at 0 K, with the film strained to the substrate. Indices are on the axes of each space group's standard setting. Each crystal was relaxed beforehand in r²SCAN+rVV10 in VASP. The learned potential PET-MAD ranked its faces and endings, and with D3 chose the arrangement, and but for magnetic metals and some other magnets set the film's thinning and inner displacements and each slab's far face, which DFT holds as they are. r²SCAN+rVV10 in our DFT code (PAW, 480 eV, dipole correction) relaxed up to 6 Å on each side of the interface, and the same atoms of each slab alone, for up to three pairs of endings. The values are those of the pair with the highest work of separation less the cost of its two cuts, which is the potential's less what the bare slabs gain in DFT. Band edges are those of the unstrained bulk crystals in HSE06, plus any spin–orbit shift from r²SCAN in VASP, lined up by the atoms' potentials in each slab's middle, and followed to the interface along any field there.", "check_against_measurements": {"summary": "The valence offsets were compared with published measurements on 103 pairs, whatever face was measured, and the conduction offsets on 40, many of them derived from measured gaps. They were 0.91 and 0.93 eV off (root mean square). Half of the valence offsets were within 0.38 eV, but 19 missed by over 1 eV, and the worst by 3.9 eV. Sorted afterwards, those with a face that is said to be made neutral by a partly filled plane, or with a warning of a field, did no better than predicting no change, and those with a gap of over 6 eV were about 1.2 eV off. The work and the dipole are unchecked. About a fifth of the library was added after this comparison: most of its magnets, ordered alloys and semimetals, every crystal of over 24 atoms, and those with Pr, Nd or a noble gas.", "properties": {"valence offset": {"bar": "missed, with a mean error in a change of 0.92 eV, against a bar of 0.35 and 1.76 for predicting no change", "least_change_taken_as_resolved": "0.95 eV"}, "conduction offset": {"bar": "missed, with a mean error in a change of 0.70 eV, against a bar of 0.35 and 1.42 for predicting no change", "least_change_taken_as_resolved": "0.95 eV"}}}, "known_limit": "Our DFT code often warns that a k-mesh, which is shifted off Γ, lacks the crystal's symmetry. For 107 bulk crystals with that warning, the HSE06 gaps were within 0.1 eV of VASP's. Its effect on the slabs is untested.", "warnings": ["Nothing tests how far the two crystals would react in time, or whether this interface could be grown. Other faces, endings or oxygen contents can give very different values."], "substrate": {"formula": "InSe", "space_group": "R3m", "lattice_lengths_A": [4.022, 4.022, 25.297], "face": "(0001)", "cells_in_the_ending": 1, "outer_planes_before_relaxing": "Se, In at 1.3 Å", "on_the_relaxed_bare_face": "each element's outermost atom lies at a depth of 0.0 Å for Se and 1.3 Å for In", "hse06_gap_eV": 1.12, "r2scan_rvv10_gap_without_spin_orbit_coupling_eV": 0.8, "spin_orbit_coupling_included": true, "bare_ionisation_energy_eV": 5.68, "bare_electron_affinity_eV": 4.55}, "film": {"formula": "HfO2", "space_group": "Fm-3m", "lattice_lengths_A": [5.038, 5.038, 5.038], "face": "(111)", "cells_in_the_ending": 1, "outer_planes_before_relaxing": "O, Hf at 0.7 Å, O at 1.5 Å, O at 2.9 Å", "on_the_relaxed_bare_face": "each element's outermost atom lies at a depth of 0.0 Å for O and 0.8 Å for Hf", "note": "The lattice lengths are the unstrained crystal's, and the bare levels the strained film's.", "hse06_gap_eV": 5.43, "r2scan_rvv10_gap_without_spin_orbit_coupling_eV": 4.29, "spin_orbit_coupling_included": true, "bare_ionisation_energy_eV": 8.01, "bare_electron_affinity_eV": 2.58}, "fit": "4 cells of HfO₂(111) on 3 of InSe(0001), with [1-10] along [10-10], in 42.0 Å² and 120 atoms; the film is strained by −2.2% and −2.2% in the plane and +2.9% along its normal", "values": {"valence_offset_eV": -2.27, "conduction_offset_eV": 2.04, "work_of_separation_J_per_m2": 0.27, "shortest_distance_across_A": 3.23, "interface_dipole_eV": 0.07, "alignment": "straddling (type I), with the lower conduction edge in InSe and the higher valence edge in InSe"}, "standard_errors": {}, "definitions": {"valence_offset_eV": "The film's valence edge less the substrate's.", "conduction_offset_eV": "The film's conduction edge less the substrate's.", "work_of_separation_J_per_m2": "The energy to part the interface into two relaxed slabs, with the film still strained.", "shortest_distance_across_A": "The shortest distance between an atom of the substrate and one of the film.", "interface_dipole_eV": "How far joining raises the film's levels against the substrate's, from where a common vacuum level puts them."}, "search": ["the learned potential PET-MAD, with D3's dispersion, relaxed 32 placings, and has a work of separation of 0.28 J/m² for this one", "InSe ends, before relaxing and in one cell of its face, in Se, In at 1.3 Å", "HfO₂ ends, before relaxing and in one cell of its face, in O, Hf at 0.7 Å, O at 1.5 Å, O at 2.9 Å"], "other_endings": [], "bonding": "shortest distance across 3.23 Å (O–Se, the film's atom first); contacts within 1.17 times their covalent radii and 0.7 Å of both atoms' shortest: none", "structure": {"cell_A": [[0.0, 6.966, 0.0], [-6.033, -3.483, 0.0], [0.0, 0.0, 60.48]], "symbols": "Se In In Se Se In In Se Se In In Se Se In In Se Se In In Se Se In In Se Se In In Se Se In In Se Se In In Se O Hf O O Hf O O Hf O O Hf O O Hf O O Hf O O Hf O O Hf O O Hf O O Hf O O Hf O O Hf O O Hf O O Hf O O Hf O O Hf O O Hf O O Hf O O Hf O O Hf O O Hf O O Hf O O Hf O O Hf O O Hf O O Hf O O Hf O O Hf O", "substrate_atoms": 36, "positions_from_the_learned_potential_A": [[-2.01, 3.49, 7.87], [-4.02, 2.33, 9.14], [-4.02, 2.32, 11.94], [-0.0, 0.0, 13.21], [-4.02, 2.32, 16.31], [-2.01, 1.16, 17.58], [-2.01, 1.16, 20.37], [-4.02, 2.32, 21.64], [-2.01, 1.16, 24.75], [-4.02, 0.0, 26.01], [-0.0, 6.96, 28.84], [-2.04, 1.15, 30.06], [-4.02, 0.01, 7.87], [-6.03, -1.15, 9.14], [-0.0, 2.32, 11.94], [-2.01, 3.48, 13.21], [-0.0, 2.32, 16.31], [-4.02, -2.32, 17.58], [-4.02, -2.32, 20.37], [0.0, 2.32, 21.64], [-4.02, -2.32, 24.75], [-0.0, 0.0, 26.03], [-2.02, 3.47, 28.81], [-4.01, -2.31, 30.06], [-6.03, -3.48, 7.87], [-2.01, -1.15, 9.14], [-2.01, -1.16, 11.94], [-4.02, 0.0, 13.21], [-2.01, -1.16, 16.31], [-6.03, 1.16, 17.58], [0.0, 4.64, 20.37], [-2.01, -1.16, 21.64], [-0.0, 4.64, 24.75], [-2.01, 3.48, 26.02], [-4.02, -0.01, 28.78], [-6.02, 1.13, 30.06], [-1.93, 0.04, 52.61], [-2.94, 5.26, 51.77], [-0.92, 5.26, 51.0], [-2.94, 5.26, 49.59], [-0.93, 5.26, 48.82], [-1.93, 0.03, 48.05], [-0.92, 5.26, 46.58], [-1.93, 0.04, 45.82], [-2.94, 5.26, 45.05], [-1.93, 0.04, 43.59], [-2.94, 5.26, 42.82], [-0.92, 5.26, 42.06], [-2.94, 5.26, 40.6], [-0.92, 5.26, 39.83], [-1.93, 0.04, 39.07], [-0.92, 5.26, 37.59], [-1.93, 0.03, 36.84], [-2.93, 5.25, 36.05], [-1.93, 0.04, 34.65], [-2.93, 5.26, 33.88], [-0.94, 5.28, 33.04], [-1.93, 3.52, 52.61], [-2.94, 1.77, 51.77], [-0.92, 1.78, 51.0], [-2.94, 1.78, 49.59], [-0.93, 1.78, 48.82], [-1.93, 3.52, 48.05], [-0.92, 1.78, 46.58], [-1.93, 3.52, 45.82], [-2.94, 1.78, 45.05], [-1.93, 3.52, 43.59], [-2.94, 1.78, 42.82], [-0.92, 1.78, 42.06], [-2.94, 1.78, 40.6], [-0.92, 1.78, 39.83], [-1.93, 3.52, 39.07], [-0.92, 1.77, 37.59], [-1.93, 3.52, 36.84], [-2.94, 1.79, 36.05], [-1.92, 3.52, 34.63], [-2.93, 1.77, 33.88], [-0.91, 1.77, 33.03], [-4.95, -1.71, 52.61], [-5.95, 3.52, 51.77], [-3.94, 3.52, 51.0], [-5.95, 3.52, 49.59], [-3.94, 3.52, 48.82], [-4.95, -1.71, 48.05], [-3.94, 3.52, 46.58], [-4.95, -1.71, 45.82], [-5.95, 3.52, 45.05], [-4.95, -1.71, 43.59], [-5.95, 3.52, 42.82], [-3.94, 3.52, 42.06], [-5.95, 3.52, 40.6], [-3.94, 3.52, 39.83], [-4.95, -1.71, 39.07], [-3.94, 3.52, 37.6], [-4.95, -1.71, 36.84], [-5.94, 3.52, 36.05], [-4.94, -1.7, 34.64], [-5.95, 3.51, 33.9], [-3.94, 3.51, 33.05], [-4.95, 1.78, 52.61], [-5.95, 0.03, 51.77], [-3.94, 0.04, 51.0], [-5.95, 0.03, 49.59], [-3.94, 0.03, 48.82], [-4.95, 1.78, 48.05], [-3.94, 0.04, 46.58], [-4.95, 1.78, 45.82], [-5.95, 0.04, 45.05], [-4.95, 1.78, 43.59], [-5.95, 0.04, 42.82], [-3.94, 0.04, 42.06], [-5.95, 0.04, 40.6], [-3.94, 0.04, 39.83], [-4.95, 1.78, 39.07], [-3.94, 0.03, 37.59], [-4.95, 1.77, 36.84], [-5.95, 0.03, 36.06], [-4.95, 1.76, 34.64], [-5.95, 0.03, 33.88], [-3.93, 0.03, 33.02]], "relaxed_positions_A": [[-2.01, 3.49, 7.87], [-4.02, 2.33, 9.14], [-4.02, 2.32, 11.94], [0.0, 0.0, 13.21], [-4.02, 2.32, 16.31], [-2.01, 1.16, 17.58], [-2.01, 1.16, 20.37], [-4.02, 2.32, 21.64], [-2.01, 1.16, 24.75], [-4.02, 0.0, 26.0], [-0.0, 6.97, 28.81], [-2.03, 1.15, 30.06], [-4.02, 0.01, 7.87], [-6.03, -1.15, 9.14], [0.0, 2.32, 11.94], [-2.01, 3.48, 13.21], [0.0, 2.32, 16.31], [-4.02, -2.32, 17.58], [-4.02, -2.32, 20.37], [0.0, 2.32, 21.64], [-4.02, -2.32, 24.75], [-0.0, 0.0, 26.01], [-2.01, 3.48, 28.8], [-4.02, -2.3, 30.06], [-6.03, -3.48, 7.87], [-2.01, -1.15, 9.14], [-2.01, -1.16, 11.94], [-4.02, 0.0, 13.21], [-2.01, -1.16, 16.31], [-6.03, 1.16, 17.58], [0.0, 4.64, 20.37], [-2.01, -1.16, 21.64], [0.0, 4.64, 24.75], [-2.01, 3.48, 26.01], [-4.02, 0.0, 28.77], [-6.02, 1.14, 30.06], [-1.93, 0.03, 52.64], [-2.94, 5.26, 51.8], [-0.92, 5.26, 51.03], [-2.93, 5.26, 49.62], [-0.93, 5.26, 48.85], [-1.93, 0.03, 48.08], [-0.92, 5.26, 46.61], [-1.93, 0.04, 45.84], [-2.93, 5.26, 45.08], [-1.93, 0.04, 43.62], [-2.93, 5.26, 42.85], [-0.92, 5.26, 42.09], [-2.94, 5.26, 40.63], [-0.92, 5.26, 39.86], [-1.93, 0.03, 39.09], [-0.92, 5.26, 37.63], [-1.93, 0.04, 36.85], [-2.93, 5.25, 36.08], [-1.94, 0.04, 34.67], [-2.93, 5.26, 33.89], [-0.93, 5.28, 33.08], [-1.93, 3.52, 52.64], [-2.94, 1.77, 51.8], [-0.92, 1.78, 51.03], [-2.93, 1.78, 49.62], [-0.93, 1.78, 48.85], [-1.93, 3.52, 48.08], [-0.92, 1.78, 46.61], [-1.93, 3.52, 45.84], [-2.93, 1.78, 45.08], [-1.93, 3.52, 43.62], [-2.93, 1.78, 42.85], [-0.92, 1.78, 42.09], [-2.94, 1.78, 40.63], [-0.92, 1.78, 39.86], [-1.93, 3.52, 39.09], [-0.92, 1.77, 37.62], [-1.93, 3.52, 36.85], [-2.94, 1.79, 36.08], [-1.93, 3.52, 34.66], [-2.94, 1.78, 33.89], [-0.91, 1.77, 33.07], [-4.94, -1.71, 52.64], [-5.95, 3.51, 51.8], [-3.94, 3.52, 51.03], [-5.95, 3.52, 49.62], [-3.94, 3.52, 48.85], [-4.95, -1.71, 48.08], [-3.94, 3.52, 46.61], [-4.95, -1.71, 45.84], [-5.95, 3.52, 45.08], [-4.95, -1.71, 43.62], [-5.95, 3.52, 42.85], [-3.94, 3.52, 42.09], [-5.95, 3.52, 40.63], [-3.94, 3.52, 39.86], [-4.95, -1.71, 39.09], [-3.94, 3.52, 37.63], [-4.94, -1.71, 36.85], [-5.95, 3.52, 36.07], [-4.94, -1.7, 34.67], [-5.95, 3.52, 33.9], [-3.95, 3.51, 33.08], [-4.94, 1.78, 52.64], [-5.95, 0.03, 51.8], [-3.94, 0.03, 51.03], [-5.95, 0.03, 49.62], [-3.94, 0.03, 48.85], [-4.95, 1.78, 48.08], [-3.94, 0.04, 46.61], [-4.95, 1.78, 45.84], [-5.95, 0.03, 45.08], [-4.95, 1.78, 43.62], [-5.95, 0.04, 42.85], [-3.94, 0.03, 42.09], [-5.95, 0.04, 40.63], [-3.94, 0.04, 39.86], [-4.95, 1.78, 39.09], [-3.94, 0.03, 37.62], [-4.95, 1.78, 36.85], [-5.96, 0.03, 36.08], [-4.94, 1.76, 34.67], [-5.95, 0.03, 33.89], [-3.94, 0.03, 33.05]], "largest_force_eV_per_A": 0.073}, "run_times": ["structure search with the learned potential PET-MAD and D3 (120 atoms): 280 s on 16 vCPUs (AMD EPYC).", "r²SCAN+rVV10 potentials and edges of a bulk crystal in our DFT code, 2 runs (3 to 4 atoms): 7 to 8 s each on 16 vCPUs (Intel Xeon).", "HSE06 band edges of a bulk crystal in our DFT code, 2 runs (3 to 4 atoms): 8 to 13 s each on 16 vCPUs (AMD EPYC, Intel Xeon).", "r²SCAN+rVV10 relaxation of a slab in our DFT code, 3 runs (36 to 120 atoms): 32 to 772 s each on 16 vCPUs (AMD EPYC).", "r²SCAN+rVV10 single point of a slab in our DFT code, 3 runs (36 to 120 atoms): 28 to 226 s each on 16 vCPUs (AMD EPYC)."]}